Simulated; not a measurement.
{"material": "Pmc2₁ AlInN₂(100) [wurtzite (11-20)] on Fm-3m SrF₂(110)", "family": "junctions of semiconductors and insulators", "design": {"substrate": "SrF2", "film": "AlInN2", "fit": 1}, "method": "One abrupt interface between two stoichiometric slabs in vacuum, at 0 K, with the film strained to the substrate. Indices are on the axes of each space group's standard setting. Each crystal was relaxed beforehand in r²SCAN+rVV10 in VASP. The learned potential PET-MAD ranked its faces and endings, and with D3 chose the arrangement, and but for magnetic metals and some other magnets set the film's thinning and inner displacements and each slab's far face, which DFT holds as they are. r²SCAN+rVV10 in our DFT code (PAW, 480 eV, dipole correction) relaxed up to 6 Å on each side of the interface, and the same atoms of each slab alone, for up to three pairs of endings. The values are those of the pair with the highest work of separation less the cost of its two cuts, which is the potential's less what the bare slabs gain in DFT. Band edges are those of the unstrained bulk crystals in HSE06, plus any spin–orbit shift from r²SCAN in VASP, lined up by the atoms' potentials in each slab's middle, and followed to the interface along any field there.", "check_against_measurements": {"summary": "The valence offsets were compared with published measurements on 103 pairs, whatever face was measured, and the conduction offsets on 40, many of them derived from measured gaps. They were 0.91 and 0.93 eV off (root mean square). Half of the valence offsets were within 0.38 eV, but 19 missed by over 1 eV, and the worst by 3.9 eV. Sorted afterwards, those with a face that is said to be made neutral by a partly filled plane, or with a warning of a field, did no better than predicting no change, and those with a gap of over 6 eV were about 1.2 eV off. The work and the dipole are unchecked. About a fifth of the library was added after this comparison: most of its magnets, ordered alloys and semimetals, every crystal of over 24 atoms, and those with Pr, Nd or a noble gas.", "properties": {"valence offset": {"bar": "missed, with a mean error in a change of 0.92 eV, against a bar of 0.35 and 1.76 for predicting no change", "least_change_taken_as_resolved": "0.95 eV"}, "conduction offset": {"bar": "missed, with a mean error in a change of 0.70 eV, against a bar of 0.35 and 1.42 for predicting no change", "least_change_taken_as_resolved": "0.95 eV"}}}, "known_limit": "Our DFT code often warns that a k-mesh, which is shifted off Γ, lacks the crystal's symmetry. For 107 bulk crystals with that warning, the HSE06 gaps were within 0.1 eV of VASP's. Its effect on the slabs is untested.", "warnings": ["Under this face, AlInN₂'s ordered cell has planes with unlike shares of In and Al, where a random alloy's are alike. So its bare levels and the values belong to this ordering and ending, and needn't be the alloy's.", "AlInN₂ is a small ordered cell, which stands for a crystal whose mixed atoms are usually disordered. Its gap and band edges may differ from a random one's by a few tenths of an eV.", "Nothing tests how far the two crystals would react in time, or whether this interface could be grown. Other faces, endings or oxygen contents can give very different values."], "caution": "Some of these results are doubtful; see the notes after them.", "substrate": {"formula": "SrF2", "space_group": "Fm-3m", "lattice_lengths_A": [5.774, 5.774, 5.774], "face": "(110)", "cells_in_the_ending": 1, "outer_planes_before_relaxing": "SrF₂, SrF₂ at 2.0 Å", "on_the_relaxed_bare_face": "each element's outermost atom lies at a depth of 0.0 Å for F and 0.1 Å for Sr", "hse06_gap_eV": 9.07, "r2scan_rvv10_gap_without_spin_orbit_coupling_eV": 7.5, "spin_orbit_coupling_included": true, "bare_ionisation_energy_eV": 8.59, "bare_electron_affinity_eV": -0.48}, "film": {"formula": "AlInN2", "space_group": "Pmc2_1", "lattice_lengths_A": [3.288, 5.762, 5.368], "face": "(100)", "cells_in_the_ending": 1, "outer_planes_before_relaxing": "Al₂N₂, In₂N₂ at 1.6 Å", "on_the_relaxed_bare_face": "each element's outermost atom lies at a depth of 0.0 Å for N, 0.3 Å for Al and 1.6 Å for In", "note": "The lattice lengths are the unstrained crystal's, and the bare levels the strained film's.", "hse06_gap_eV": 2.51, "r2scan_rvv10_gap_without_spin_orbit_coupling_eV": 1.75, "spin_orbit_coupling_included": true, "bare_ionisation_energy_eV": 6.79, "bare_electron_affinity_eV": 4.27}, "fit": "3 cells of AlInN₂(100) on 4 of SrF₂(110), with [010] along [001], in 94.3 Å² and 252 atoms; the film is strained by +1.4% and +0.2% in the plane and −0.3% along its normal", "values": {"valence_offset_eV": 4.43, "conduction_offset_eV": -2.13, "work_of_separation_J_per_m2": 1.06, "shortest_distance_across_A": 1.78, "interface_dipole_eV": 2.62, "alignment": "straddling (type I), with the lower conduction edge in AlInN₂ and the higher valence edge in AlInN₂"}, "standard_errors": {}, "definitions": {"valence_offset_eV": "The film's valence edge less the substrate's.", "conduction_offset_eV": "The film's conduction edge less the substrate's.", "work_of_separation_J_per_m2": "The energy to part the interface into two relaxed slabs, with the film still strained.", "shortest_distance_across_A": "The shortest distance between an atom of the substrate and one of the film.", "interface_dipole_eV": "How far joining raises the film's levels against the substrate's, from where a common vacuum level puts them."}, "search": ["the learned potential PET-MAD, with D3's dispersion, relaxed 32 placings of 2 pairs of endings, and has a work of separation of 1.12 J/m² for this one", "SrF₂ ends, before relaxing and in one cell of its face, in SrF₂, SrF₂ at 2.0 Å", "AlInN₂ ends, before relaxing and in one cell of its face, in Al₂N₂, In₂N₂ at 1.6 Å", "AlInN₂'s indices are on its ordered cell's axes, and its (100) is the (11-20) face of its parent wurtzite"], "other_endings": ["in the same DFT with AlInN₂ ending in In₂N₂, Al₂N₂ at 1.6 Å, which ranks 0.19 J/m² behind: valence offset +3.97 eV, conduction offset −2.59 eV, dipole +1.16 eV and work of separation 0.87 J/m², with a bare ionisation energy of 5.79 eV for AlInN₂ and In–F nearest across (its joined cell's furthest atom, of F, moved 1.32 Å; less sure, for a rearranged joined cell)"], "bonding": "shortest distance across 1.78 Å (Al–F, the film's atom first); contacts within 1.17 times their covalent radii and 0.7 Å of both atoms' shortest: Al–F 4.2 per nm² at 1.78–1.83 Å, N–Sr 6.4 per nm² at 2.51–2.81 Å, Al–Sr 2.1 per nm² at 3.03 Å", "structure": {"cell_A": [[0.0, 5.774, 0.0], [-16.331, 0.0, 0.0], [0.0, 0.0, 50.4]], "symbols": "Sr F F Sr F F Sr F F Sr F F Sr F F Sr F F Sr F F Sr F F Sr F F Sr F F Sr F F Sr F F Sr F F Sr F F Sr F F Sr F F Sr F F Sr F F Sr F F Sr F F Sr F F Sr F F Sr F F Sr F F Sr F F Sr F F Sr F F Sr F F Sr F F Sr F F Sr F F Sr F F Sr F F Sr F F Sr F F Sr F F In In N N Al Al N N In In N N Al Al N N In In N N Al Al N N In In N N Al Al N N In In N N Al Al N N In In N N Al Al N N In In N N Al Al N N In In N N Al Al N N In In N N Al Al N N In In N N Al Al N N In In N N Al Al N N In In N N Al Al N N In In N N Al Al N N In In N N Al Al N N In In N N Al Al N N In In N N Al Al N N In In N N Al Al N N In In N N Al Al N N", "substrate_atoms": 108, "positions_from_the_learned_potential_A": [[-12.25, 5.77, 6.97], [-10.21, 1.35, 6.84], [-10.21, 4.42, 6.83], [-10.21, 2.89, 8.79], [-12.25, 4.33, 8.88], [-12.25, 1.45, 8.88], [-12.25, 0.0, 10.92], [-10.21, 1.45, 10.88], [-10.21, 4.33, 10.88], [-10.21, 2.89, 12.94], [-12.25, 4.33, 12.94], [-12.25, 1.44, 12.94], [-12.25, 0.0, 14.98], [-10.21, 1.44, 14.98], [-10.21, 4.33, 14.98], [-10.21, 2.89, 17.02], [-12.25, 4.33, 17.02], [-12.25, 1.44, 17.02], [-12.25, 5.76, 19.06], [-10.23, 1.39, 19.07], [-10.16, 4.27, 19.13], [-10.18, 2.69, 21.1], [-12.13, 4.16, 21.08], [-12.5, 1.32, 21.17], [-12.18, 5.48, 23.12], [-10.2, 0.75, 22.45], [-9.98, 4.16, 24.14], [-8.17, 5.77, 6.97], [-6.12, 1.35, 6.84], [-6.12, 4.42, 6.83], [-6.13, 2.89, 8.79], [-8.16, 4.33, 8.88], [-8.16, 1.45, 8.88], [-8.17, 0.0, 10.92], [-6.12, 1.45, 10.88], [-6.12, 4.33, 10.88], [-6.12, 2.89, 12.94], [-8.17, 4.33, 12.94], [-8.17, 1.44, 12.94], [-8.17, 0.0, 14.98], [-6.12, 1.44, 14.98], [-6.12, 4.33, 14.98], [-6.12, 2.89, 17.02], [-8.17, 4.33, 17.02], [-8.17, 1.44, 17.02], [-8.17, 5.73, 19.05], [-6.1, 1.41, 19.06], [-6.17, 4.3, 19.08], [-6.12, 2.79, 21.06], [-8.14, 4.19, 21.38], [-8.1, 1.38, 21.0], [-8.18, 5.72, 23.25], [-6.2, 1.25, 22.95], [-4.52, 3.96, 24.3], [-4.08, 5.77, 6.97], [-2.04, 1.35, 6.84], [-2.04, 4.42, 6.83], [-2.04, 2.89, 8.79], [-4.08, 4.33, 8.88], [-4.08, 1.45, 8.88], [-4.08, 0.0, 10.92], [-2.04, 1.45, 10.88], [-2.04, 4.33, 10.88], [-2.04, 2.89, 12.94], [-4.08, 4.33, 12.94], [-4.08, 1.44, 12.94], [-4.08, 0.0, 14.98], [-2.04, 1.44, 14.98], [-2.04, 4.33, 14.98], [-2.04, 2.89, 17.02], [-4.08, 4.33, 17.02], [-4.08, 1.44, 17.02], [-4.08, 0.01, 19.06], [-1.99, 1.5, 19.12], [-2.07, 4.38, 19.06], [-2.02, 3.08, 21.08], [-4.32, 4.44, 21.16], [-3.96, 1.6, 21.09], [-4.01, 0.27, 23.12], [-1.81, 1.58, 24.16], [-2.03, 4.99, 22.46], [-0.0, 5.77, 6.97], [-14.29, 1.35, 6.84], [-14.29, 4.42, 6.83], [-14.29, 2.89, 8.79], [-16.33, 4.33, 8.88], [-16.33, 1.45, 8.88], [-0.0, 0.0, 10.92], [-14.29, 1.45, 10.88], [-14.29, 4.33, 10.88], [-14.29, 2.89, 12.94], [0.0, 4.33, 12.94], [0.0, 1.44, 12.94], [0.0, 0.0, 14.98], [-14.29, 1.44, 14.98], [-14.29, 4.33, 14.98], [-14.29, 2.89, 17.02], [0.0, 4.33, 17.02], [0.0, 1.44, 17.02], [-0.0, 0.04, 19.04], [-14.33, 1.47, 19.07], [-14.26, 4.36, 19.05], [-14.29, 2.97, 21.05], [-16.27, 4.38, 20.99], [-16.31, 1.57, 21.38], [-0.01, 0.03, 23.25], [-12.69, 1.78, 24.31], [-14.37, 4.5, 22.95], [-15.86, 1.95, 43.53], [-2.25, 3.76, 43.52], [-1.58, 1.79, 43.57], [-4.31, 3.92, 43.56], [-2.16, 0.9, 42.02], [-15.76, 4.82, 42.02], [-4.05, 0.74, 42.04], [-1.33, 4.97, 42.04], [-15.78, 1.85, 40.36], [-2.17, 3.87, 40.36], [-1.64, 1.77, 40.36], [-4.36, 3.96, 40.36], [-2.18, 0.9, 38.74], [-15.78, 4.82, 38.74], [-4.07, 0.75, 38.74], [-1.35, 4.97, 38.74], [-15.77, 1.85, 37.1], [-2.16, 3.87, 37.1], [-1.64, 1.77, 37.1], [-4.36, 3.96, 37.1], [-2.18, 0.9, 35.46], [-15.78, 4.82, 35.46], [-4.07, 0.75, 35.46], [-1.35, 4.97, 35.46], [-15.77, 1.85, 33.82], [-2.16, 3.87, 33.82], [-1.64, 1.77, 33.82], [-4.36, 3.96, 33.82], [-2.18, 0.9, 32.18], [-15.78, 4.82, 32.18], [-4.07, 0.75, 32.18], [-1.35, 4.97, 32.18], [-15.77, 1.85, 30.54], [-2.16, 3.87, 30.54], [-1.64, 1.77, 30.54], [-4.36, 3.96, 30.54], [-2.17, 0.89, 28.91], [-15.78, 4.84, 28.98], [-4.07, 0.74, 28.91], [-1.35, 4.95, 28.88], [-15.77, 1.9, 27.2], [-2.18, 3.87, 27.14], [-1.63, 1.79, 27.28], [-4.36, 3.88, 27.32], [-2.17, 0.79, 25.76], [-15.83, 5.04, 26.16], [-4.0, 0.6, 25.64], [-1.2, 4.99, 25.61], [-4.97, 1.95, 43.53], [-7.7, 3.76, 43.52], [-7.03, 1.79, 43.57], [-9.75, 3.92, 43.56], [-7.6, 0.9, 42.02], [-4.88, 4.82, 42.02], [-9.5, 0.74, 42.04], [-6.78, 4.97, 42.04], [-4.89, 1.85, 40.36], [-7.61, 3.87, 40.36], [-7.09, 1.77, 40.36], [-9.81, 3.96, 40.36], [-7.62, 0.9, 38.74], [-4.9, 4.82, 38.74], [-9.52, 0.75, 38.74], [-6.79, 4.97, 38.74], [-4.89, 1.85, 37.1], [-7.61, 3.87, 37.1], [-7.08, 1.77, 37.1], [-9.8, 3.96, 37.1], [-7.62, 0.9, 35.46], [-4.9, 4.82, 35.46], [-9.52, 0.75, 35.46], [-6.79, 4.97, 35.46], [-4.89, 1.85, 33.82], [-7.61, 3.87, 33.82], [-7.08, 1.77, 33.82], [-9.8, 3.96, 33.82], [-7.62, 0.9, 32.18], [-4.9, 4.82, 32.18], [-9.52, 0.75, 32.18], [-6.79, 4.97, 32.18], [-4.89, 1.85, 30.54], [-7.61, 3.87, 30.54], [-7.08, 1.77, 30.54], [-9.8, 3.96, 30.54], [-7.62, 0.88, 28.98], [-4.89, 4.81, 28.92], [-9.52, 0.77, 28.88], [-6.8, 4.95, 28.89], [-4.81, 1.8, 27.17], [-7.61, 3.82, 27.19], [-7.0, 1.8, 27.42], [-9.8, 3.94, 27.28], [-7.67, 0.68, 26.16], [-4.96, 4.81, 25.79], [-9.37, 0.73, 25.61], [-6.78, 5.0, 25.6], [-10.42, 1.95, 43.53], [-13.14, 3.76, 43.52], [-12.47, 1.79, 43.57], [-15.19, 3.92, 43.56], [-13.04, 0.9, 42.02], [-10.32, 4.82, 42.02], [-14.94, 0.74, 42.04], [-12.22, 4.97, 42.04], [-10.33, 1.85, 40.36], [-13.05, 3.87, 40.36], [-12.53, 1.77, 40.36], [-15.25, 3.96, 40.36], [-13.06, 0.9, 38.74], [-10.34, 4.82, 38.74], [-14.96, 0.75, 38.74], [-12.24, 4.97, 38.74], [-10.33, 1.85, 37.1], [-13.05, 3.87, 37.1], [-12.52, 1.77, 37.1], [-15.25, 3.96, 37.1], [-13.06, 0.9, 35.46], [-10.34, 4.82, 35.46], [-14.96, 0.75, 35.46], [-12.24, 4.97, 35.46], [-10.33, 1.85, 33.82], [-13.05, 3.87, 33.82], [-12.52, 1.77, 33.82], [-15.25, 3.96, 33.82], [-13.06, 0.9, 32.18], [-10.34, 4.82, 32.18], [-14.96, 0.75, 32.18], [-12.24, 4.97, 32.18], [-10.33, 1.85, 30.54], [-13.05, 3.87, 30.54], [-12.52, 1.77, 30.54], [-15.25, 3.96, 30.54], [-13.06, 0.91, 28.92], [-10.34, 4.83, 28.91], [-14.97, 0.77, 28.89], [-12.23, 4.98, 28.91], [-10.35, 1.85, 27.14], [-12.97, 3.93, 27.17], [-12.53, 1.84, 27.33], [-15.16, 3.92, 27.42], [-13.12, 0.91, 25.8], [-10.34, 4.93, 25.75], [-14.95, 0.72, 25.6], [-12.16, 5.12, 25.64]], "relaxed_positions_A": [[-12.25, 5.77, 6.97], [-10.21, 1.35, 6.84], [-10.21, 4.42, 6.83], [-10.21, 2.89, 8.79], [-12.25, 4.33, 8.88], [-12.25, 1.45, 8.88], [-12.25, 0.0, 10.92], [-10.21, 1.45, 10.88], [-10.21, 4.33, 10.88], [-10.21, 2.89, 12.94], [-12.25, 4.33, 12.94], [-12.25, 1.44, 12.94], [-12.25, 0.0, 14.98], [-10.21, 1.44, 14.98], [-10.21, 4.33, 14.98], [-10.21, 2.89, 17.02], [-12.25, 4.33, 17.02], [-12.25, 1.44, 17.02], [-12.24, 5.75, 19.08], [-10.24, 1.4, 19.05], [-10.17, 4.25, 19.1], [-10.2, 2.68, 21.1], [-12.15, 4.13, 21.03], [-12.51, 1.33, 21.15], [-12.18, 5.45, 23.08], [-10.2, 0.53, 22.15], [-9.98, 4.14, 24.07], [-8.17, 5.77, 6.97], [-6.12, 1.35, 6.84], [-6.12, 4.42, 6.83], [-6.13, 2.89, 8.79], [-8.16, 4.33, 8.88], [-8.16, 1.45, 8.88], [-8.17, 0.0, 10.92], [-6.12, 1.45, 10.88], [-6.12, 4.33, 10.88], [-6.12, 2.89, 12.94], [-8.17, 4.33, 12.94], [-8.17, 1.44, 12.94], [-8.17, 0.0, 14.98], [-6.12, 1.44, 14.98], [-6.12, 4.33, 14.98], [-6.12, 2.89, 17.02], [-8.17, 4.33, 17.02], [-8.17, 1.44, 17.02], [-8.18, 5.72, 19.08], [-6.11, 1.41, 19.03], [-6.15, 4.31, 19.04], [-6.12, 2.81, 21.04], [-8.14, 4.21, 21.27], [-8.1, 1.44, 20.98], [-8.18, 5.7, 23.18], [-6.2, 1.23, 22.88], [-4.48, 3.95, 24.23], [-4.08, 5.77, 6.97], [-2.04, 1.35, 6.84], [-2.04, 4.42, 6.83], [-2.04, 2.89, 8.79], [-4.08, 4.33, 8.88], [-4.08, 1.45, 8.88], [-4.08, 0.0, 10.92], [-2.04, 1.45, 10.88], [-2.04, 4.33, 10.88], [-2.04, 2.89, 12.94], [-4.08, 4.33, 12.94], [-4.08, 1.44, 12.94], [-4.08, 0.0, 14.98], [-2.04, 1.44, 14.98], [-2.04, 4.33, 14.98], [-2.04, 2.89, 17.02], [-4.08, 4.33, 17.02], [-4.08, 1.44, 17.02], [-4.08, 0.02, 19.08], [-2.0, 1.52, 19.1], [-2.07, 4.37, 19.05], [-2.03, 3.09, 21.1], [-4.34, 4.44, 21.15], [-3.98, 1.63, 21.03], [-4.02, 0.31, 23.08], [-1.81, 1.61, 24.08], [-2.03, 5.23, 22.16], [-0.0, 5.77, 6.97], [-14.29, 1.35, 6.84], [-14.29, 4.42, 6.83], [-14.29, 2.89, 8.79], [-16.33, 4.33, 8.88], [-16.33, 1.45, 8.88], [-0.0, 0.0, 10.92], [-14.29, 1.45, 10.88], [-14.29, 4.33, 10.88], [-14.29, 2.89, 12.94], [0.0, 4.33, 12.94], [0.0, 1.44, 12.94], [0.0, 0.0, 14.98], [-14.29, 1.44, 14.98], [-14.29, 4.33, 14.98], [-14.29, 2.89, 17.02], [0.0, 4.33, 17.02], [0.0, 1.44, 17.02], [-0.01, 0.05, 19.08], [-14.32, 1.46, 19.04], [-14.27, 4.36, 19.03], [-14.29, 2.95, 21.04], [-16.27, 4.32, 20.97], [-16.31, 1.56, 21.27], [-0.02, 0.06, 23.18], [-12.64, 1.8, 24.24], [-14.37, 4.52, 22.88], [-15.85, 1.96, 43.46], [-2.24, 3.77, 43.45], [-1.57, 1.8, 43.5], [-4.29, 3.93, 43.49], [-2.14, 0.91, 41.96], [-15.75, 4.83, 41.95], [-4.04, 0.75, 41.97], [-1.32, 4.98, 41.97], [-15.76, 1.86, 40.3], [-2.15, 3.88, 40.3], [-1.63, 1.77, 40.29], [-4.35, 3.96, 40.29], [-2.16, 0.9, 38.67], [-15.77, 4.83, 38.67], [-4.06, 0.75, 38.67], [-1.34, 4.98, 38.67], [-15.76, 1.86, 37.03], [-2.15, 3.88, 37.03], [-1.62, 1.77, 37.03], [-4.35, 3.96, 37.03], [-2.16, 0.9, 35.39], [-15.77, 4.83, 35.39], [-4.06, 0.75, 35.39], [-1.34, 4.98, 35.39], [-15.76, 1.86, 33.75], [-2.15, 3.88, 33.75], [-1.62, 1.77, 33.75], [-4.35, 3.96, 33.75], [-2.16, 0.9, 32.11], [-15.77, 4.83, 32.11], [-4.06, 0.75, 32.11], [-1.34, 4.98, 32.12], [-15.76, 1.86, 30.48], [-2.15, 3.88, 30.48], [-1.62, 1.77, 30.48], [-4.35, 3.96, 30.48], [-2.16, 0.9, 28.84], [-15.77, 4.85, 28.91], [-4.05, 0.74, 28.84], [-1.34, 4.96, 28.79], [-15.76, 1.92, 27.13], [-2.18, 3.89, 27.07], [-1.62, 1.79, 27.21], [-4.36, 3.89, 27.25], [-2.17, 0.81, 25.68], [-15.83, 5.06, 26.07], [-3.99, 0.6, 25.57], [-1.2, 5.0, 25.49], [-4.96, 1.96, 43.46], [-7.68, 3.77, 43.45], [-7.01, 1.8, 43.5], [-9.74, 3.93, 43.49], [-7.59, 0.91, 41.96], [-4.86, 4.83, 41.95], [-9.48, 0.75, 41.97], [-6.76, 4.98, 41.97], [-4.88, 1.86, 40.3], [-7.6, 3.88, 40.3], [-7.07, 1.77, 40.29], [-9.79, 3.96, 40.29], [-7.61, 0.9, 38.67], [-4.88, 4.83, 38.67], [-9.51, 0.75, 38.67], [-6.78, 4.98, 38.67], [-4.87, 1.86, 37.03], [-7.59, 3.88, 37.03], [-7.07, 1.77, 37.03], [-9.79, 3.96, 37.03], [-7.61, 0.9, 35.39], [-4.88, 4.83, 35.39], [-9.51, 0.75, 35.39], [-6.78, 4.98, 35.39], [-4.87, 1.86, 33.75], [-7.59, 3.88, 33.75], [-7.07, 1.77, 33.75], [-9.79, 3.96, 33.75], [-7.61, 0.9, 32.11], [-4.88, 4.83, 32.11], [-9.51, 0.75, 32.11], [-6.78, 4.98, 32.12], [-4.87, 1.86, 30.48], [-7.59, 3.88, 30.48], [-7.07, 1.77, 30.48], [-9.79, 3.96, 30.48], [-7.61, 0.89, 28.91], [-4.88, 4.82, 28.85], [-9.5, 0.78, 28.79], [-6.79, 4.96, 28.81], [-4.8, 1.79, 27.11], [-7.59, 3.82, 27.13], [-6.99, 1.79, 27.33], [-9.78, 3.94, 27.21], [-7.66, 0.68, 26.07], [-4.94, 4.81, 25.72], [-9.36, 0.74, 25.49], [-6.78, 4.99, 25.5], [-10.4, 1.96, 43.46], [-13.13, 3.77, 43.45], [-12.46, 1.8, 43.5], [-15.18, 3.93, 43.49], [-13.03, 0.91, 41.96], [-10.31, 4.83, 41.95], [-14.93, 0.75, 41.97], [-12.21, 4.98, 41.97], [-10.32, 1.86, 40.3], [-13.04, 3.88, 40.3], [-12.52, 1.77, 40.29], [-15.24, 3.96, 40.29], [-13.05, 0.9, 38.67], [-10.33, 4.83, 38.67], [-14.95, 0.75, 38.67], [-12.23, 4.98, 38.67], [-10.32, 1.86, 37.03], [-13.04, 3.88, 37.03], [-12.51, 1.77, 37.03], [-15.23, 3.96, 37.03], [-13.05, 0.9, 35.39], [-10.33, 4.83, 35.39], [-14.95, 0.75, 35.39], [-12.23, 4.98, 35.39], [-10.32, 1.86, 33.75], [-13.04, 3.88, 33.75], [-12.51, 1.77, 33.75], [-15.23, 3.96, 33.75], [-13.05, 0.9, 32.11], [-10.33, 4.83, 32.11], [-14.95, 0.75, 32.11], [-12.23, 4.98, 32.12], [-10.32, 1.86, 30.48], [-13.04, 3.88, 30.48], [-12.51, 1.77, 30.48], [-15.23, 3.96, 30.48], [-13.05, 0.92, 28.85], [-10.32, 4.84, 28.84], [-14.96, 0.78, 28.81], [-12.22, 4.99, 28.84], [-10.34, 1.85, 27.07], [-12.97, 3.94, 27.11], [-12.52, 1.85, 27.26], [-15.16, 3.95, 27.33], [-13.11, 0.93, 25.72], [-10.33, 4.93, 25.68], [-14.94, 0.74, 25.5], [-12.15, 5.14, 25.57]], "largest_force_eV_per_A": 0.071}, "notes_on_the_results": {"warnings": ["The joined cell has rearranged, moving an atom of F in SrF₂ by 2.0 Å, and another search could end elsewhere.", "The crystals have begun to react or mix, and the values include that. These atoms have lost at least half of their shortest bonds to their own crystal, and are bonded to the other: 2 F of SrF₂ (from Sr to Al)."]}, "run_times": ["structure search with the learned potential PET-MAD and D3 (252 atoms): 569 s on 16 vCPUs (Intel Xeon).", "r²SCAN+rVV10 potentials and edges of a bulk crystal in our DFT code, 2 runs (3 to 8 atoms): 5 to 8 s each on 16 vCPUs (AMD EPYC, Intel Xeon).", "HSE06 band edges of a bulk crystal in our DFT code, 2 runs (3 to 8 atoms): 9 s each on 16 vCPUs (AMD EPYC, Intel Xeon).", "r²SCAN+rVV10 relaxation of a slab in our DFT code, 5 runs (108 to 252 atoms): 60 to 1,934 s each on 16 vCPUs (AMD EPYC, Intel Xeon).", "r²SCAN+rVV10 single point of a slab in our DFT code, 5 runs (108 to 252 atoms): 38 to 541 s each on 16 vCPUs (AMD EPYC, Intel Xeon)."]}